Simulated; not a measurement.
{"material": "Pm-3m YPd₃(100) on P4/nmm CaHI(001)", "family": "metals on semiconductors and insulators", "design": {"substrate": "CaHI", "film": "YPd3", "fit": 1}, "method": "One abrupt interface between two stoichiometric slabs in vacuum, at 0 K, with the film strained to the substrate. Indices are on the axes of each space group's standard setting. Each crystal was relaxed beforehand in r²SCAN+rVV10 in VASP. The learned potential PET-MAD ranked its faces and endings, and with D3 chose the arrangement, and but for magnetic metals and some other magnets set the film's thinning and inner displacements and each slab's far face, which DFT holds as they are. r²SCAN+rVV10 in our DFT code (PAW, 480 eV, dipole correction) relaxed up to 6 Å on each side of the interface, and the same atoms of each slab alone, for up to three pairs of endings. The values are those of the pair with the highest work of separation less the cost of its two cuts, which is the potential's less what the bare slabs gain in DFT. Band edges are those of the unstrained bulk crystals in HSE06, plus any spin–orbit shift from r²SCAN in VASP, lined up by the atoms' potentials in each slab's middle, and followed to the interface along any field there.", "check_against_measurements": {"summary": "The barriers were compared with published measurements on 249 pairs, whatever face was measured and with a pair's two barriers related by its measured gap, and were 0.45 eV off for electrons and 0.53 for holes (root mean square), with the largest misses on wide gaps. Their differences between two substrates under one metal beat predicting none, though for electrons only narrowly without the gaps of over 5 eV, but those between two metals on one substrate didn't: they were 0.44 eV off against 0.38, though 70% of those measured at 0.2 eV or more had the right sign. The works were compared with those of 62 pairs, mostly from liquid drops on ceramics or glass and then raised by 28% (the median by which the solid metals' calculated surface energies exceed their liquids' measured surface tensions), and were 0.76 J/m² too high on average, most of all on nitrides, SiC and diamond, and their differences were worse than predicting none (1.04 against 0.54 J/m²). The dipole is unchecked. Where two metals' barriers were calculated to differ by 0.65 eV or more, the measured difference was typically a third of that, so a ranking of metals is the calculation's, and may not hold in real contacts. The 25 electron barriers that were calculated at 0.6 eV or less, with 1.5 eV or more for holes, were 0.5 eV too low on average. About a fifth of the library was added after this comparison: most of its magnets, ordered alloys and semimetals, every crystal of over 24 atoms, and those with Pr, Nd or a noble gas. Eleven electron barriers with those metals, seven of them Cr's, were then 0.77 eV off, or 0.43 without Cr on BN, which was 2.2 eV too low. Three more were stopped unfinished.", "properties": {"electron barrier": {"bar": "missed, with an error in a change of substrate of 0.63 eV, against a bar of 0.40 and 1.31 for predicting no change", "least_change_taken_as_resolved": "0.65 eV"}, "hole barrier": {"bar": "missed, with an error in a change of substrate of 0.80 eV, against a bar of 0.40 and 1.71 for predicting no change", "least_change_taken_as_resolved": "0.8 eV"}}, "failed": {"a barrier's change between two metals on one substrate": "an error of 0.44 eV, against a bar of 0.40 and 0.38 for predicting no change", "work of separation": "an error in a change of 1.04 J/m², against a bar of 0.45 and 0.54 for predicting no change"}}, "known_limit": "Against measurements of liquid metals on crystals with a gap, this method's works of separation did worse than predicting no change. They are those of ideal, clean faces, and can be many times the measured ones, above all on diamond, SiC and nitrides.", "warnings": ["Nothing tests how far the two crystals would react in time, or whether this interface could be grown. Other faces, endings or oxygen contents can give very different values."], "substrate": {"formula": "CaHI", "space_group": "P4/nmm", "lattice_lengths_A": [4.012, 4.012, 8.758], "face": "(001)", "cells_in_the_ending": 1, "outer_planes_before_relaxing": "I, Ca at 1.6 Å, H₂ at 2.8 Å", "on_the_relaxed_bare_face": "each element's outermost atom lies at a depth of 0.0 Å for I, 1.6 Å for Ca and 2.8 Å for H", "hse06_gap_eV": 3.91, "r2scan_rvv10_gap_without_spin_orbit_coupling_eV": 3.6, "spin_orbit_coupling_included": true, "bare_ionisation_energy_eV": 6.63, "bare_electron_affinity_eV": 2.71}, "film": {"formula": "YPd3", "space_group": "Pm-3m", "lattice_lengths_A": [4.083, 4.083, 4.083], "face": "(100)", "cells_in_the_ending": 1, "outer_planes_before_relaxing": "Pd₂, YPd at 2.0 Å", "on_the_relaxed_bare_face": "each element's outermost atom lies at a depth of 0.0 Å for Pd and 2.0 Å for Y", "note": "The lattice lengths are the unstrained crystal's, and the bare levels the strained film's.", "bare_work_function_eV": 4.89}, "fit": "1 cell of YPd₃(100) on 1 of CaHI(001), with [001] along [100], in 16.1 Å² and 30 atoms; the film is strained by −1.8% and −1.8% in the plane and +1.8% along its normal", "values": {"electron_barrier_eV": 1.25, "hole_barrier_eV": 2.66, "work_of_separation_J_per_m2": 0.72, "shortest_distance_across_A": 2.84, "interface_dipole_eV": 0.92}, "standard_errors": {}, "definitions": {"electron_barrier_eV": "The substrate's conduction edge less the Fermi level.", "hole_barrier_eV": "The Fermi level less the substrate's valence edge.", "work_of_separation_J_per_m2": "The energy to part the interface into two relaxed slabs, with the film still strained.", "shortest_distance_across_A": "The shortest distance between an atom of the substrate and one of the film.", "interface_dipole_eV": "How far joining raises the film's levels against the substrate's, from where a common vacuum level puts them."}, "search": ["the learned potential PET-MAD, with D3's dispersion, relaxed 32 placings of 2 pairs of endings, and has a work of separation of 0.86 J/m² for this one", "CaHI ends, before relaxing and in one cell of its face, in I, Ca at 1.6 Å, H₂ at 2.8 Å", "YPd₃ ends, before relaxing and in one cell of its face, in Pd₂, YPd at 2.0 Å"], "other_endings": ["in the same DFT with YPd₃ ending in YPd, Pd₂ at 2.0 Å, which ranks 0.26 J/m² behind: electron barrier 0.58 eV, hole barrier 3.33 eV, dipole +0.49 eV and work of separation 0.45 J/m², with a bare work function of 3.78 eV for YPd₃ and Y–I nearest across (its joined cell's furthest atom, of Pd, moved 0.19 Å)"], "bonding": "shortest distance across 2.84 Å (Pd–I, the film's atom first); contacts within 1.17 times their covalent radii and 0.7 Å of both atoms' shortest: Pd–I 12.4 per nm² at 2.84–2.85 Å", "structure": {"cell_A": [[4.012, 0.0, 0.0], [0.0, 4.012, 0.0], [0.0, 0.0, 50.4]], "symbols": "I Ca H H Ca I I Ca H H Ca I I Ca H H Ca I Y Pd Pd Pd Y Pd Pd Pd Y Pd Pd Pd", "substrate_atoms": 18, "positions_from_the_learned_potential_A": [[2.01, 4.01, 7.25], [0.0, 2.0, 8.84], [0.0, 4.01, 10.05], [2.0, 2.01, 10.05], [2.01, 0.0, 11.26], [0.0, 2.01, 12.83], [2.01, 0.0, 16.02], [0.0, 2.01, 17.59], [0.0, 0.0, 18.81], [2.01, 2.01, 18.81], [2.01, 0.0, 20.02], [0.0, 2.01, 21.59], [2.01, 0.0, 24.78], [4.01, 2.01, 26.31], [0.0, 4.01, 27.54], [2.0, 2.0, 27.54], [2.01, 4.01, 28.71], [0.01, 2.01, 30.26], [3.03, 0.99, 43.15], [1.02, 2.99, 42.89], [1.02, 0.99, 41.0], [3.03, 2.99, 41.0], [3.03, 0.99, 38.9], [1.02, 2.99, 38.91], [1.02, 0.99, 36.85], [3.03, 2.99, 36.85], [3.02, 0.98, 34.75], [1.02, 2.99, 34.79], [0.98, 0.92, 32.73], [2.96, 2.95, 32.73]], "relaxed_positions_A": [[2.01, 4.01, 7.25], [0.0, 2.0, 8.84], [0.0, 4.01, 10.05], [2.0, 2.01, 10.05], [2.01, 0.0, 11.26], [0.0, 2.01, 12.83], [2.01, 0.0, 16.02], [0.0, 2.01, 17.59], [0.0, 0.0, 18.81], [2.01, 2.01, 18.81], [2.01, 0.0, 20.02], [0.0, 2.01, 21.59], [2.01, 0.0, 24.78], [4.02, 2.01, 26.34], [0.01, 4.02, 27.55], [2.02, 2.01, 27.55], [2.02, 4.02, 28.74], [0.03, 2.03, 30.3], [3.01, 0.98, 43.15], [1.0, 2.98, 42.88], [1.0, 0.97, 41.0], [3.01, 2.98, 41.0], [3.01, 0.97, 38.89], [1.0, 2.98, 38.9], [1.0, 0.97, 36.85], [3.01, 2.98, 36.85], [3.01, 0.98, 34.79], [1.01, 2.99, 34.78], [0.96, 0.9, 32.74], [2.93, 2.94, 32.75]], "largest_force_eV_per_A": 0.017}, "run_times": ["structure search with the learned potential PET-MAD and D3 (30 atoms): 97 s on 16 vCPUs (Intel Xeon).", "r²SCAN+rVV10 potentials and edges of a bulk crystal in our DFT code (6 atoms): 4 s on 16 vCPUs (AMD EPYC).", "HSE06 band edges of a bulk crystal in our DFT code (6 atoms): 10 s on 16 vCPUs (AMD EPYC).", "r²SCAN+rVV10 relaxation of a slab in our DFT code, 5 runs (12 to 30 atoms): 16 to 116 s each on 16 vCPUs (AMD EPYC, Intel Xeon).", "r²SCAN+rVV10 single point of a slab in our DFT code, 5 runs (12 to 30 atoms): 9 to 55 s each on 16 vCPUs (AMD EPYC, Intel Xeon)."]}